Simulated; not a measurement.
{"reaction": "PtF6 + AlCl3 → PtClF5 + AlCl2F", "what": "Exchange of ligands in the gas: F on Pt changes places with Cl on the Al of AlCl3.", "about": "One reaction of two uncharged molecules in the gas. The first is a precursor for atomic layer or chemical vapour deposition, a fragment of one or the product of its earlier exchanges, and the other a co-reactant, etchant, by-product or radical that it may meet. Such reactions run where doses overlap, and are only analogues of those on a surface. The reaction was listed by rule, so the same pair may react faster in another way, and its molecules may never have been made. Each is taken as a monomer, though some, such as BH3 and many of Al's, dimerise. Formulas show which atoms are joined, and no multiple bonds.", "method": {"program": "PySCF 2.15.1, in Gaussian basis sets with density fitting. Elements beyond Kr have scalar-relativistic core potentials, and lighter ones no relativity.", "search": "The learned potential OrbMol-v2 searched each molecule's shapes, conformers and spins. It sought the path from random guesses with the bonds half made, and by drawing the free molecules together, and followed each saddle down on both sides. Isomers of one complex are taken to interconvert freely.", "structures": "The lowest few forms of each molecule and the lowest path's saddles were relaxed in ωB97X-D3(BJ), in def2-TZVP with def2-SVP on C and H. So were that path's intermediates, and the reactants' complex and the deepest one where the potential binds them by over 34 kJ/mol, in one whole spin. That functional also gave the harmonic vibrations (by finite differences), the dipoles, the Mayer bond orders and the Hirshfeld charges, whose free atoms are spherical, spin-restricted Hartree–Fock ones.", "energies": "Single points on those structures in def2-TZVPD, with no counterpoise correction. ωB97M-V is the main method, and each molecule has the spin that is lowest in it. Open shells are unrestricted, and so is a singlet saddle, pair's complex or molecule with a partly filled d shell, where ωB97X-D3(BJ) finds that lower. Those states were tested for stability only in that functional, from which the others start. The d⁰ molecules of Cr, Ru and Os were tested too, unless a doubt says otherwise, but are taken as open shells only where all four functionals prefer that by 8 kJ/mol or more, since exact exchange favours it. Other singlet molecules are restricted and untested. r²SCAN has no exact exchange, and usually puts barriers too low. Spin–orbit coupling is left out, but for the levels of free O, OH and halogen atoms, which are from separate first-order PBE0 runs in our DFT code.", "CCSD(T)": "On restricted Hartree–Fock orbitals with a frozen core, in def2-TZVPP, plus MP2's change on going to def2-QZVPP. It isn't extrapolated to a complete basis. Transition metals' outer s and p shells, and the d shells of Ga to Br and In to I, are correlated in these valence bases with no counterpoise correction, which overbinds their saddles and complexes (by up to 26 kJ/mol, or 39%, in a few tests in MP2).", "thermal_terms": "Ideal gases at 1 bar, of rigid rotors with unscaled harmonic vibrations, each in one conformer. The entropy of modes under about 100 cm⁻¹ is damped by Grimme's formula. All the methods share these terms.", "rates": "Transition-state theory from the free reactants over each saddle, with Eckart's tunnelling. That is in series with their meeting, as hard spheres 5 Å across, and with the products' parting, by detailed balance with such a meeting (or for a single product, with its falling apart at kT/h). They're forward rates, in the limit of high pressure, with any complex in a steady state. An error of 10 kJ/mol changes one eightfold at 300 °C. The shared entropies' error can be tenfold too, and isn't in the spread."}, "known_errors": ["Against measurements on small molecules, ωB97M-V missed three of our five marks. Its reaction enthalpies are off by 7 kJ/mol on average (8%) in 27 cases with no transition metal, which passed, and by 20 (24%) in 14 with one, which missed. Its 16 rates of abstraction are off threefold on average, which passed. Its 12 other rates are off twentyfold, and their changes between like cases by 106%, which missed. The worst are its only two of transition metals: Ti(NMe2)4 with NH3 is ten million times too slow, for no known reason, and Fe(CO)4 with H2, which changes spin, 20,000 times too fast. Its 20 activation energies are off by 7 kJ/mol (42%), which missed. In that order CCSD(T), which lacks that Ti case, is off by 6%, 16%, elevenfold, eightfold and 21%. Four more cases have no calculated rate. Nearly all the rates are of silanes and germanes, and none is of Mo, W, Ru, Rh or Ir, nor of an exchange between centres, a silylation, an addition to an oxo or a transfer of O.", "In 47 random cases with a rate, most of them small, a separate search from other random starts gave one over ten times higher in 1 (2%), by 300,000 times, and over ten times lower in 2.", "DFT refines only the potential's lowest saddle for a stage, unless that fails. "], "molecules": {"PtF6": {"spin": "triplet", "other_spins_over_it_kJ_mol": {"singlet, as one determinant that mixes spins (⟨S²⟩ is 1.00 in ωB97M-V), so the pure spin's gap can be twice this": {"ωB97M-V": 18.5, "PW6B95-D3(BJ)": 15.6, "PBE0-D3(BJ)": 16.4, "r²SCAN-D4": 15.9}}, "reacting_bonds": ["Pt–F 1.82 Å, order 0.93"], "charges_e": ["Pt +1.05"], "dipole_D": 0.0, "symmetry_number": 24}, "AlCl3": {"spin": "singlet", "reacting_bonds": ["Al–Cl 2.07 Å, order 1.27"], "charges_e": ["Al +0.54"], "dipole_D": 0.0, "symmetry_number": 6}, "PtClF5": {"spin": "triplet", "other_spins_over_it_kJ_mol": {"singlet, as one determinant that mixes spins (⟨S²⟩ is 1.00 in ωB97M-V), so the pure spin's gap can be twice this": {"ωB97M-V": 7.4, "PW6B95-D3(BJ)": 10.3, "PBE0-D3(BJ)": 11.7, "r²SCAN-D4": 12.8}}, "reacting_bonds": ["Pt–Cl 2.23 Å, order 0.96"], "charges_e": ["Pt +0.91"], "dipole_D": 4.29, "symmetry_number": 4}, "AlCl2F": {"spin": "singlet", "reacting_bonds": ["Al–F 1.64 Å, order 1.15"], "charges_e": ["Al +0.64"], "dipole_D": 0.42, "symmetry_number": 2}}, "reaction_enthalpy_at_298_K_kJ_mol": {"ωB97M-V": -102.9, "PW6B95-D3(BJ)": -108.1, "PBE0-D3(BJ)": -100.5, "r²SCAN-D4": -95.6, "CCSD(T)": -108.2, "range": "12.6 kJ/mol, 12% of their mean size", "signs": "agree"}, "of_which_zero_point_kJ_mol": -1.5, "reaction_entropy_at_298_K_J_mol_K": 25.9, "ωB97M-V_reaction_free_energy_at_1_bar_kJ_mol": {"100 °C": -112.5, "200 °C": -115.2, "300 °C": -117.8, "400 °C": -120.5}, "paths": [{"whole_spin": "triplet", "tries": 192, "path": "The lowest found. A lower one may exist.", "stages": [{"saddle_between": "the reactants' complex and the products' complex, by descents in DFT", "imaginary_mode_cm-1": "154i", "enthalpy_over_the_free_reactants_at_298_K_kJ_mol": {"ωB97M-V": -144.8, "PW6B95-D3(BJ)": -144.0, "PBE0-D3(BJ)": -111.8, "r²SCAN-D4": -89.0, "range": "55.8 kJ/mol, 46% of their mean size", "signs": "agree"}, "of_which_zero_point_kJ_mol": 1.2, "entropy_at_298_K_J_mol_K": -155.1, "parting": ["Pt–F 2.19 Å, order 0.26", "Al–Cl 3.41 Å, order 0.03"], "forming": ["Pt–Cl 2.87 Å, order 0.38", "Al–F 1.74 Å, order 0.80"], "other_bonds_between_the_two": ["F–Al 1.78 Å, order 0.72"], "charge_on_the_first_reactants_atoms_e": -0.27, "spin_on_them": 0.8, "structure_Å": "Pt 0.00 0.00 0.00; F -1.70 -0.18 -0.73; F 0.52 -1.81 0.03; F -0.44 1.76 0.44; F -0.77 -0.50 1.60; F 1.14 1.22 -1.41; F 1.92 0.26 0.69; Al 2.70 0.71 -0.84; Cl 0.42 -1.10 -2.61; Cl 2.99 -1.08 -1.99; Cl 4.25 2.05 -0.67"}], "lowest_complexes_found": [{"what": "the products' complex", "enthalpy_over_the_free_reactants_at_298_K_kJ_mol": {"ωB97M-V": -291.2, "PW6B95-D3(BJ)": -288.2, "PBE0-D3(BJ)": -266.5, "r²SCAN-D4": -229.2, "range": "62.0 kJ/mol, 23% of their mean size", "signs": "agree"}, "entropy_at_298_K_J_mol_K": -136.6, "parting": ["Pt–F 4.15 Å, order 0.00", "Al–Cl 2.44 Å, order 0.49"], "forming": ["Pt–Cl 2.28 Å, order 0.74", "Al–F 1.64 Å, order 1.18"], "other_bonds_between_the_two": ["F–Al 1.77 Å, order 0.72", "F–Cl 4.13 Å, order 0.13"], "charge_on_the_first_reactants_atoms_e": -0.43, "spin_on_them": 0.96}, {"what": "the reactants' complex", "enthalpy_over_the_free_reactants_at_298_K_kJ_mol": {"ωB97M-V": -279.7, "PW6B95-D3(BJ)": -275.1, "PBE0-D3(BJ)": -225.1, "r²SCAN-D4": -162.8, "range": "116.9 kJ/mol, 50% of their mean size", "signs": "agree"}, "entropy_at_298_K_J_mol_K": -150.5, "parting": ["Pt–F 2.11 Å, order 0.30", "Al–Cl 2.30 Å, order 0.65"], "forming": ["Pt–Cl 4.50 Å, order 0.00", "Al–F 1.78 Å, order 0.77"], "other_bonds_between_the_two": ["F–Al 1.80 Å, order 0.75", "F–Al 1.80 Å, order 0.74"], "charge_on_the_first_reactants_atoms_e": -0.57, "spin_on_them": 0.0}]}], "rates": {"°C": [100, 200, 300, 400], "log10_rate_constant_cm3_per_molecule_and_s": {"ωB97M-V": [-9.6, -9.6, -9.5, -9.5], "PW6B95-D3(BJ)": [-9.6, -9.6, -9.5, -9.5], "PBE0-D3(BJ)": [-9.6, -9.6, -9.5, -9.5], "r²SCAN-D4": [-9.6, -9.6, -9.5, -9.5], "range": [0.0, 0.0, 0.0, 0.0]}, "ωB97M-V_log10_chance_per_collision": [0.0, 0.0, 0.0, 0.0], "ωB97M-V_limited_at_300_°C_by": "the reactants' meeting, so this is only a ceiling, and the need to line up can make the real rate far lower", "ωB97M-V_tunnelling_factor_at_the_highest_saddle": [1.0, 1.0, 1.0, 1.0]}, "doubts": ["An open 5d shell has strong spin–orbit coupling, which is left out, and can move these energies by tens of kJ/mol.", "Some of these results are doubtful; see the notes after them."], "notes_on_the_results": {"doubts": ["Its highest saddle lies below the free reactants in electronic energy, where transition-state theory overstates the rate. No barrier was sought on the way into the complex before it.", "At 100 °C and 1 bar a complex's free energy in ωB97M-V is 127 kJ/mol under both the free reactants' and the products'. So once collisions have cooled it the pair can be held there, and the products may come far more slowly than this rate, which counts only free reactants."]}, "run_times": ["search over shapes, conformers and spins, with the learned potential OrbMol-v2, 4 runs (4 to 7 atoms): 13 to 32 s each on 4 vCPUs (AMD EPYC, Intel Xeon).", "ωB97X-D3(BJ) relaxations and vibrations, and single points in four functionals, in PySCF, 2 runs (7 atoms): 4,288 to 5,264 s each on 16 vCPUs (AMD EPYC).", "ωB97X-D3(BJ) relaxations and vibrations, and single points in four functionals, in PySCF, 2 runs (4 atoms): 68 to 91 s each on 4 vCPUs (AMD EPYC).", "search for a reaction's path, with the learned potential OrbMol-v2, 2 runs (11 atoms): 361 to 396 s each on 16 vCPUs (AMD EPYC).", "ωB97X-D3(BJ) single points along a path, in PySCF (11 atoms): 9,605 s on 16 vCPUs (AMD EPYC).", "ωB97X-D3(BJ) saddle search and vibrations, and single points in four functionals, in PySCF (11 atoms): 11,340 s on 16 vCPUs (AMD EPYC).", "ωB97X-D3(BJ) relaxation of a complex, its vibrations, and single points in four functionals, in PySCF, 3 runs (11 atoms): 4,198 to 7,274 s each on 16 vCPUs (AMD EPYC).", "CCSD(T) in a triple-zeta basis, and MP2 in that and a quadruple-zeta one, in PySCF, 2 runs (7 atoms): 3,444 to 8,059 s each on 16 vCPUs (AMD EPYC).", "CCSD(T) in a triple-zeta basis, and MP2 in that and a quadruple-zeta one, in PySCF, 2 runs (4 atoms): 62 to 81 s each on 4 vCPUs (AMD EPYC)."]}